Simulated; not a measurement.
{"reaction": "MoO2F2 + N2H4 → MoO2(NH2NH)F + HF", "what": "Protolysis in the gas: the NH2NH of N2H4 takes the place of F on Mo, and that leaves with its H.", "about": "One reaction of two uncharged molecules in the gas. The first is a precursor for atomic layer or chemical vapour deposition, a fragment of one or the product of its earlier exchanges, and the other a co-reactant, etchant, by-product or radical that it may meet. Such reactions run where doses overlap, and are only analogues of those on a surface. The reaction was listed by rule, so the same pair may react faster in another way, and its molecules may never have been made. Each is taken as a monomer, though some, such as BH3 and many of Al's, dimerise. Formulas show which atoms are joined, and no multiple bonds.", "method": {"program": "PySCF 2.15.1, in Gaussian basis sets with density fitting. Elements beyond Kr have scalar-relativistic core potentials, and lighter ones no relativity.", "search": "The learned potential OrbMol-v2 searched each molecule's shapes, conformers and spins. It sought the path from random guesses with the bonds half made, and by drawing the free molecules together, and followed each saddle down on both sides. Isomers of one complex are taken to interconvert freely.", "structures": "The lowest few forms of each molecule and the lowest path's saddles were relaxed in ωB97X-D3(BJ), in def2-TZVP with def2-SVP on C and H. So were that path's intermediates, and the reactants' complex and the deepest one where the potential binds them by over 34 kJ/mol, in one whole spin. That functional also gave the harmonic vibrations (by finite differences), the dipoles, the Mayer bond orders and the Hirshfeld charges, whose free atoms are spherical, spin-restricted Hartree–Fock ones.", "energies": "Single points on those structures in def2-TZVPD, with no counterpoise correction. ωB97M-V is the main method, and each molecule has the spin that is lowest in it. Open shells are unrestricted, and so is a singlet saddle, pair's complex or molecule with a partly filled d shell, where ωB97X-D3(BJ) finds that lower. Those states were tested for stability only in that functional, from which the others start. The d⁰ molecules of Cr, Ru and Os were tested too, unless a doubt says otherwise, but are taken as open shells only where all four functionals prefer that by 8 kJ/mol or more, since exact exchange favours it. Other singlet molecules are restricted and untested. r²SCAN has no exact exchange, and usually puts barriers too low. Spin–orbit coupling is left out, but for the levels of free O, OH and halogen atoms, which are from separate first-order PBE0 runs in our DFT code.", "CCSD(T)": "On restricted Hartree–Fock orbitals with a frozen core, in def2-TZVPP, plus MP2's change on going to def2-QZVPP. It isn't extrapolated to a complete basis. Transition metals' outer s and p shells, and the d shells of Ga to Br and In to I, are correlated in these valence bases with no counterpoise correction, which overbinds their saddles and complexes (by up to 26 kJ/mol, or 39%, in a few tests in MP2).", "thermal_terms": "Ideal gases at 1 bar, of rigid rotors with unscaled harmonic vibrations, each in one conformer. The entropy of modes under about 100 cm⁻¹ is damped by Grimme's formula. All the methods share these terms.", "rates": "Transition-state theory from the free reactants over each saddle, with Eckart's tunnelling. That is in series with their meeting, as hard spheres 5 Å across, and with the products' parting, by detailed balance with such a meeting (or for a single product, with its falling apart at kT/h). They're forward rates, in the limit of high pressure, with any complex in a steady state. An error of 10 kJ/mol changes one eightfold at 300 °C. The shared entropies' error can be tenfold too, and isn't in the spread."}, "known_errors": ["Against measurements on small molecules, ωB97M-V missed three of our five marks. Its reaction enthalpies are off by 7 kJ/mol on average (8%) in 27 cases with no transition metal, which passed, and by 20 (24%) in 14 with one, which missed. Its 16 rates of abstraction are off threefold on average, which passed. Its 12 other rates are off twentyfold, and their changes between like cases by 106%, which missed. The worst are its only two of transition metals: Ti(NMe2)4 with NH3 is ten million times too slow, for no known reason, and Fe(CO)4 with H2, which changes spin, 20,000 times too fast. Its 20 activation energies are off by 7 kJ/mol (42%), which missed. In that order CCSD(T), which lacks that Ti case, is off by 6%, 16%, elevenfold, eightfold and 21%. Four more cases have no calculated rate. Nearly all the rates are of silanes and germanes, and none is of Mo, W, Ru, Rh or Ir, nor of an exchange between centres, a silylation, an addition to an oxo or a transfer of O.", "In 47 random cases with a rate, most of them small, a separate search from other random starts gave one over ten times higher in 1 (2%), by 300,000 times, and over ten times lower in 2.", "DFT refines only the potential's lowest saddle for a stage, unless that fails. "], "molecules": {"MoO2F2": {"spin": "singlet", "reacting_bonds": ["Mo–F 1.84 Å, order 0.82"], "charges_e": ["Mo +1.10"], "dipole_D": 0.82, "symmetry_number": 2}, "N2H4": {"spin": "singlet", "reacting_bonds": ["H–N 1.02 Å, order 0.99"], "dipole_D": 2.04, "symmetry_number": 2}, "MoO2(NH2NH)F": {"spin": "singlet", "reacting_bonds": ["Mo–N 1.94 Å, order 0.89; summed over that group's 2 donor atoms, 1.16"], "charges_e": ["Mo +0.95"], "dipole_D": 5.92, "symmetry_number": 1}, "HF": {"spin": "singlet", "reacting_bonds": ["H–F 0.93 Å, order 0.97"], "dipole_D": 1.9, "symmetry_number": 1}}, "reaction_enthalpy_at_298_K_kJ_mol": {"ωB97M-V": 17.8, "PW6B95-D3(BJ)": 13.3, "PBE0-D3(BJ)": 11.7, "r²SCAN-D4": 19.3, "CCSD(T)": 8.0, "range": "11.3 kJ/mol, 81% of their mean size", "signs": "agree"}, "of_which_zero_point_kJ_mol": -7.9, "reaction_entropy_at_298_K_J_mol_K": -17.5, "ωB97M-V_reaction_free_energy_at_1_bar_kJ_mol": {"100 °C": 24.3, "200 °C": 25.7, "300 °C": 26.9, "400 °C": 27.9}, "paths": [{"whole_spin": "singlet", "tries": 208, "path": "The lowest found. A lower one may exist.", "stages": [{"saddle_between": "the reactants' complex and the products' complex, by descents in DFT", "imaginary_mode_cm-1": "582i", "enthalpy_over_the_free_reactants_at_298_K_kJ_mol": {"ωB97M-V": 6.3, "PW6B95-D3(BJ)": 7.4, "PBE0-D3(BJ)": 0.9, "r²SCAN-D4": -4.8, "CCSD(T)": -2.1, "range": "12.2 kJ/mol, of values near zero", "signs": "differ"}, "of_which_zero_point_kJ_mol": -3.9, "entropy_at_298_K_J_mol_K": -173.2, "parting": ["Mo–F 2.32 Å, order 0.31", "H–N 1.29 Å, order 0.42"], "forming": ["Mo–N 2.08 Å, order 0.66; summed over that group's 2 donor atoms, 0.91", "H–F 1.13 Å, order 0.53"], "charge_on_the_first_reactants_atoms_e": -0.25, "structure_Å": "Mo 0.00 0.00 0.00; F -0.56 1.36 1.14; F 0.86 -0.93 1.95; O -0.97 0.12 -1.35; O 1.55 0.31 -0.53; N -1.45 -1.69 0.74; H -2.19 -1.88 0.08; H -1.65 -2.08 1.66; N -0.16 -2.06 0.26; H 0.58 -1.80 1.28; H -0.14 -2.83 -0.40"}], "lowest_complexes_found": [{"what": "the reactants' complex", "enthalpy_over_the_free_reactants_at_298_K_kJ_mol": {"ωB97M-V": -96.1, "PW6B95-D3(BJ)": -93.6, "PBE0-D3(BJ)": -96.8, "r²SCAN-D4": -103.0, "range": "9.4 kJ/mol, 10% of their mean size", "signs": "agree"}, "entropy_at_298_K_J_mol_K": -164.0, "parting": ["Mo–F 1.89 Å, order 0.74", "H–N 1.02 Å, order 0.95"], "forming": ["Mo–N 2.25 Å, order 0.50; summed over that group's 2 donor atoms, 0.53", "H–F 2.60 Å, order 0.00"], "charge_on_the_first_reactants_atoms_e": -0.28}]}], "rates": {"°C": [100, 200, 300, 400], "log10_rate_constant_cm3_per_molecule_and_s": {"ωB97M-V": [-16.4, -16.0, -15.7, -15.5], "PW6B95-D3(BJ)": [-16.5, -16.1, -15.8, -15.6], "PBE0-D3(BJ)": [-15.6, -15.4, -15.2, -15.0], "r²SCAN-D4": [-14.8, -14.7, -14.7, -14.6], "CCSD(T)": [-15.2, -15.0, -14.9, -14.8], "range": [1.7, 1.4, 1.1, 1.0]}, "ωB97M-V_log10_chance_per_collision": [-7.0, -6.7, -6.4, -6.2], "ωB97M-V_limited_at_300_°C_by": "a saddle", "ωB97M-V_tunnelling_factor_at_the_highest_saddle": [1.0, 1.0, 1.0, 1.0]}, "run_times": ["search over shapes, conformers and spins, with the learned potential OrbMol-v2, 4 runs (2 to 9 atoms): 12 to 34 s each on 4 vCPUs (AMD EPYC).", "ωB97X-D3(BJ) relaxations and vibrations, and single points in four functionals, in PySCF, 2 runs (5 to 9 atoms): 117 to 684 s each on 8 vCPUs (AMD EPYC).", "ωB97X-D3(BJ) relaxations and vibrations, and single points in four functionals, in PySCF, 2 runs (2 to 6 atoms): 10 to 35 s each on 4 vCPUs (AMD EPYC).", "search for a reaction's path, with the learned potential OrbMol-v2, 2 runs (11 atoms): 251 to 277 s each on 16 vCPUs (AMD EPYC, Intel Xeon).", "ωB97X-D3(BJ) saddle search and vibrations, and single points in four functionals, in PySCF (11 atoms): 1,557 s on 8 vCPUs (Intel Xeon).", "ωB97X-D3(BJ) relaxation of a complex, its vibrations, and single points in four functionals, in PySCF (11 atoms): 689 s on 8 vCPUs (AMD EPYC).", "CCSD(T) in a triple-zeta basis, and MP2 in that and a quadruple-zeta one, in PySCF, 2 runs (9 to 11 atoms): 586 to 1,544 s each on 16 vCPUs (AMD EPYC).", "CCSD(T) in a triple-zeta basis, and MP2 in that and a quadruple-zeta one, in PySCF (5 atoms): 209 s on 8 vCPUs (AMD EPYC).", "CCSD(T) in a triple-zeta basis, and MP2 in that and a quadruple-zeta one, in PySCF, 2 runs (2 to 6 atoms): 4 to 22 s each on 4 vCPUs (AMD EPYC)."]}